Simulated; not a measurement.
{"series": "Single impacts of Ar at 14 eV on graphite(0001), aimed at point 6 of an evenly scattered sequence", "what_changes": "the angle from the normal", "about": "These values are gathered from the members' own records, and the series may have further members that aren't given here. A pair of members is compared in the methods that have both. The methods disagree on it if two put it in opposite orders, each by more than any stated margin, and it's otherwise too close to tell if one is within that margin. Signs are counted likewise. A percentage is null where the mean size is within the margin. Agreement between methods doesn't show that they're right.", "quantities": [{"quantity": "the share of its energy that the projectile takes away, in %", "methods_and_checks": ["Each value is from one trajectory of a neutral atom into a slab at rest, by Born–Oppenheimer dynamics in VASP in the functional that is named. In r²SCAN this method passed our check against measured scattering and trapping of noble gases on graphite, which doesn't test damage or sputtering. The periodic cells are small, which can change what leaves and the damage. Such cells were tested against much larger ones with Ar, on a learned potential. Where either cell lost an atom off its top, both lost as many in about 70%. The counts of broken bonds differed by 28% of their mean. Bonds are judged by distance."], "members": [{"member": "45°", "note": "In r²SCAN: The Ar is reflected, and keeps 6.06 eV (43.3% of its energy). Nothing else leaves within 177 fs. No bond is left broken or new. Its own record lists a doubt.", "r²SCAN": 43.3}, {"member": "60°", "note": "In r²SCAN: The Ar is reflected, and keeps 9.45 eV (67.5% of its energy). Nothing else leaves within 194 fs. No bond is left broken or new. Its own record lists a doubt.", "r²SCAN": 67.5}]}, {"quantity": "the projectile's greatest depth beneath the host's highest atom, in Å", "methods_and_checks": ["Each value is from one trajectory of a neutral atom into a slab at rest, by Born–Oppenheimer dynamics in VASP in the functional that is named. In r²SCAN this method passed our check against measured scattering and trapping of noble gases on graphite, which doesn't test damage or sputtering."], "members": [{"member": "45°", "note": "Its own record lists a doubt.", "r²SCAN": -1.63}, {"member": "60°", "note": "Its own record lists a doubt.", "r²SCAN": -1.91}]}, {"quantity": "the greatest kinetic energy of any of the slab's atoms, in eV", "methods_and_checks": ["Each value is from one trajectory of a neutral atom into a slab at rest, by Born–Oppenheimer dynamics in VASP in the functional that is named. In r²SCAN this method passed our check against measured scattering and trapping of noble gases on graphite, which doesn't test damage or sputtering."], "members": [{"member": "45°", "note": "Its own record lists a doubt.", "r²SCAN": 1.24}, {"member": "60°", "note": "Its own record lists a doubt.", "r²SCAN": 0.71}]}, {"quantity": "the potential energy at the step with the greatest force on the projectile, in eV", "methods_and_checks": ["Single points in VASP on structures from one r²SCAN trajectory for each member, counted from the slab at rest and the projectile far away. All the methods share those structures, and what an impact leaves is partly chance, so their agreement doesn't make a jump between members a trend. No such energy has been checked against a measurement."], "members": [{"member": "45°", "note": "Its own record lists a doubt.", "r²SCAN": 4.43, "r²SCAN+rVV10": 4.26, "PBEsol": 4.04, "RPBE": 4.76}, {"member": "60°", "note": "Its own record lists a doubt.", "r²SCAN": 2.48, "r²SCAN+rVV10": 2.34, "PBEsol": 2.26, "RPBE": 2.77}], "agreement": {"margin": 0.2, "all methods": {"on_each_member's_sign": {"agree": 2, "disagree": 0}, "on_each_pair's_order": {"agree": 1, "disagree": 0}}, "r²SCAN+rVV10 against r²SCAN": {"on_each_member's_sign": {"agree": 2, "disagree": 0}, "on_each_pair's_order": {"agree": 1, "disagree": 0}, "mean_difference": -0.155, "mean_absolute_difference_as_percent_of_the_mean_size": 4.5, "mean_absolute_difference_in_changes_between_members_as_percent_of_their_mean_size": 1.5}, "PBEsol against r²SCAN": {"on_each_member's_sign": {"agree": 2, "disagree": 0}, "on_each_pair's_order": {"agree": 1, "disagree": 0}, "mean_difference": -0.305, "mean_absolute_difference_as_percent_of_the_mean_size": 8.8, "mean_absolute_difference_in_changes_between_members_as_percent_of_their_mean_size": 8.7}, "RPBE against r²SCAN": {"on_each_member's_sign": {"agree": 2, "disagree": 0}, "on_each_pair's_order": {"agree": 1, "disagree": 0}, "mean_difference": 0.31, "mean_absolute_difference_as_percent_of_the_mean_size": 9.0, "mean_absolute_difference_in_changes_between_members_as_percent_of_their_mean_size": 2.1}}}]}